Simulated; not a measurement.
{"formula": "W2Mo13", "space_group": "P-1", "property": "orbital make-up of the electronic states", "method": {"name": "r²SCAN, with Löwdin's projections of the states", "program": "our DFT code", "known_error": "In our tests on 61 crystals, our DFT code and VASP agreed within 0.05 eV on a centre and 1 point on a share nine times in ten, but another choice of orbitals often changes a share by 10 to 60% of itself, and typically moves a centre by 0.1 eV, or by 0.3 for an early metal's d and 0.7 for a metal's p."}, "notes": ["Our DFT code projects the states on free atoms' orbitals, made orthogonal by Löwdin's method, and our own script averages over energy, so counts and shares are approximate.", "A shell's centre is the mean energy of the middle 80% of its filled states, over all its element's atoms, and its marks are the means around their 10% and 90% points. Its count includes its share of the bonds, so a formally empty shell has one too.", "Energies are from the Fermi level, and states are counted down to −17 eV. A shell may have gaps between its marks, so its centre is a mean and needn't be a level. Weight in a distant band can pull a mark far out, and the centre too.", "Densities of states are of both spins, and are converged to about 5%, except beside narrow peaks and in dips. Those at the Fermi level are averaged over about 0.1 eV, so beside a steep edge they take in its tail.", "The rest of the states lies in shells that aren't named, such as most elements' outer s, or in no orbital, as between the atoms. Most metals' empty p shells aren't projected on, so their neighbours' counts and shares take in part of that weight.", "These states are calculated without spin–orbit coupling, which would split W 5d."], "structure": {"cell": {"a": 5.227, "b": 7.056, "c": 7.048, "alpha": 66.42, "beta": 82.25, "gamma": 82.32}, "sites": [["W", "2i", 0.1332, 0.4666, 0.8004], ["Mo", "1a", 0, 0, 0], ["Mo", "2i", 0.067, 0.7336, 0.3999], ["Mo", "2i", 0.1992, 0.1996, 0.2005], ["Mo", "2i", 0.2672, 0.9329, 0.6], ["Mo", "2i", 0.3339, 0.6667, 1.0003], ["Mo", "2i", 0.3993, 0.4, 0.4003], ["Mo", "2i", 0.4658, 0.1331, 0.8002]], "relaxed_in": "r²SCAN", "starting_structure": "a guess, made by putting other elements into another crystal's structure, and relaxing or resizing it with learned potentials"}, "values": {"filled_shells": {"W 5d": {"electrons_per_atom": 4.8, "centre_eV": -3.09, "lower_mark_eV": -4.9, "upper_mark_eV": -1.2}, "Mo 4d": {"electrons_per_atom": 5.2, "centre_eV": -3.01, "lower_mark_eV": -4.9, "upper_mark_eV": -1.1}}, "states_at_the_fermi_level_per_eV_per_atom": 0.52, "mean_states_per_eV_per_atom_in_ranges_from_the_fermi_level": {"−1.5 to 0 eV": 0.55, "−0.3 to 0 eV": 0.49, "0 to 0.3 eV": 0.63, "0 to 1.5 eV": 0.92}, "shares_at_the_fermi_level_percent": {"Mo 4d": 77, "W 5d": 10, "the rest": 13}, "states_at_the_fermi_level_per_eV_per_atom_of_its_element": {"W 5d": 0.39, "Mo 4d": 0.47}}, "ground_state": {"method": "r²SCAN", "program": "our DFT code", "energy_above_hull_meV_per_atom": 4, "magnetic_order": "none"}, "notes_on_the_results": {"notes": ["Within 1.5 eV of the Fermi level the density of states, per eV and atom and averaged over about 0.1 eV, is highest (1.24) at +1.45 eV. Within 1.5 eV of the Fermi level it is lowest (0.45) at −0.45 eV."]}, "run_times": {"this_property": ["Our DFT code, r²SCAN single point with density of states (15 atoms, 252 k-points, 1,300-point k-mesh for the density of states): 1.9 min on 16 vCPUs (AMD EPYC)."]}}